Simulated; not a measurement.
{"formula": "ThNb3O9", "space_group": "P2_1/m", "property": "plasma frequency and Fermi velocity", "method": {"name": "r²SCAN", "program": "The DFT code and BoltzTraP2 26.3.1", "known_error": "In our tests on 28 metals, its plasma frequencies missed the measured ones by 13% in the median and were mostly too high, most of all in the magnets Fe and FeSn, at 1.7 and 2.6 times the measured."}, "notes": ["BoltzTraP2 interpolated the bands from 473 irreducible k-points. The sums over the Fermi surface are at 300 K, without spin–orbit coupling. The plasma frequency is Drude's, unscreened. All electrons are taken to have one mean free path λ, which isn't calculated. Correlations that make electrons heavier are left out.", "These are the figures of the magnetic order that is given, and can change much with that order.", "The remaining notes are on the crystal's structure and ground state.", "Without a U, r²SCAN can turn an insulating oxide or halide with moments into a metal.", "r²SCAN can give a metal moments that are too large, or that the real one lacks, and can choose the wrong order."], "caution": "Some of these results are doubtful; see the notes after them.", "values": {"plasma_frequency_eV": 0.39, "rms_fermi_velocity_1e5_m_per_s": 0.97, "resistivity_times_mean_free_path_1e-16_ohm_m2": 395, "lowest_plasma_frequency_eV": 0.22, "highest_plasma_frequency_eV": 0.54, "resistivity_times_mean_free_path_along_best_axis_1e-16_ohm_m2": 267, "resistivity_times_mean_free_path_along_worst_axis_1e-16_ohm_m2": 734, "spin_polarisation_of_current_percent": 100}, "structure": {"cell": {"a": 5.372, "b": 7.553, "c": 8.388, "beta": 91.73}, "sites": [["Th", "2e", 0.0317, 0.25, 0.4328], ["Nb", "2a", 0, 0, 0], ["Nb", "4f", 0.4713, 0.0097, 0.7039], ["O", "2e", 0.0868, 0.25, 0.9803], ["O", "2e", 0.3427, 0.25, 0.654], ["O", "2e", 0.4309, 0.25, 0.3176], ["O", "4f", 0.1492, 0.5652, 0.7781], ["O", "4f", 0.2574, 0.5392, 0.4658], ["O", "4f", 0.3248, 0.5493, 0.126]], "relaxed_in": "r²SCAN", "starting_structure": "a guess, made by putting other elements into another crystal's structure, and relaxing or resizing it with learned potentials"}, "ground_state": {"method": "r²SCAN", "program": "dft", "energy_above_hull_meV_per_atom": 32, "magnetic_order": "ferromagnetic", "kind_of_order_is_decided_in_this_method": false}, "notes_on_the_results": {"notes": ["The plasma frequency is 0.54 eV along b, 0.33 at 22° from [10−1] and 0.22 at 3° from [101], with a root mean square of 0.39.", "The resistivity times λ is 267 × 10⁻¹⁶ Ω m² along b, 402 at 22° from [10−1] and 734 at 2° from [101], with a harmonic mean of 395.", "The mean plasma frequency is 0.39 eV for the majority spin and 0.01 eV for the minority spin, which add in squares. In these sums the two spins have 0.08 and 0.00 states per eV and atom. With one relaxation time, the current's spin polarisation is 100%, in favour of the majority spin.", "In this method it has few carriers, whose number rests on a slight overlap of the bands, so these figures are only rough.", "The remaining notes are on the crystal's structure and ground state.", "The magnetic order is undecided, since the lowest states are too close to rank with confidence."]}, "run_times": {"this_property": ["r²SCAN single point with band energies, 5 runs (26 atoms, 280 k-points, spin-polarised): from 65 s (bands at 73 k-points) to 4.3 min (bands at 320 k-points) on 16 vCPUs (Intel Xeon), summing to 13 min.", "BoltzTraP2, band interpolation and Boltzmann transport, 3 runs (26 atoms, 7 bands): from 4 s (73 irreducible k-points) to 4 s (473 irreducible k-points) on 4 vCPUs (Intel Xeon), summing to 12 s.", "Together these used 3.4 vCPU-hours."]}}